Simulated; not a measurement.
{"material": "P2₁/m HfSe₃(001) on I-42m NiSi₃P₄(102)", "family": "junctions of semiconductors and insulators", "design": {"substrate": "NiSi3P4", "film": "HfSe3", "fit": 1}, "method": "One abrupt interface between two stoichiometric slabs in vacuum, at 0 K, with the film strained to the substrate. Indices are on the axes of each space group's standard setting. Each crystal was relaxed beforehand in r²SCAN+rVV10 in VASP. The learned potential PET-MAD ranked its faces and endings, and with D3 chose the arrangement, and but for magnetic metals and some other magnets set the film's thinning and inner displacements and each slab's far face, which DFT holds as they are. r²SCAN+rVV10 in our DFT code (PAW, 480 eV, dipole correction) relaxed up to 6 Å on each side of the interface, and the same atoms of each slab alone, for up to three pairs of endings. The values are those of the pair with the highest work of separation less the cost of its two cuts, which is the potential's less what the bare slabs gain in DFT. Band edges are those of the unstrained bulk crystals in HSE06, plus any spin–orbit shift from r²SCAN in VASP, lined up by the atoms' potentials in each slab's middle, and followed to the interface along any field there.", "check_against_measurements": {"summary": "The valence offsets were compared with published measurements on 103 pairs, whatever face was measured, and the conduction offsets on 40, many of them derived from measured gaps. They were 0.91 and 0.93 eV off (root mean square). Half of the valence offsets were within 0.38 eV, but 19 missed by over 1 eV, and the worst by 3.9 eV. Sorted afterwards, those with a face that is said to be made neutral by a partly filled plane, or with a warning of a field, did no better than predicting no change, and those with a gap of over 6 eV were about 1.2 eV off. The work and the dipole are unchecked. About a fifth of the library was added after this comparison: most of its magnets, ordered alloys and semimetals, every crystal of over 24 atoms, and those with Pr, Nd or a noble gas.", "properties": {"valence offset": {"bar": "missed, with a mean error in a change of 0.92 eV, against a bar of 0.35 and 1.76 for predicting no change", "least_change_taken_as_resolved": "0.95 eV"}, "conduction offset": {"bar": "missed, with a mean error in a change of 0.70 eV, against a bar of 0.35 and 1.42 for predicting no change", "least_change_taken_as_resolved": "0.95 eV"}}}, "known_limit": "Our DFT code often warns that a k-mesh, which is shifted off Γ, lacks the crystal's symmetry. For 107 bulk crystals with that warning, the HSE06 gaps were within 0.1 eV of VASP's. Its effect on the slabs is untested.", "warnings": ["Nothing tests how far the two crystals would react in time, or whether this interface could be grown. Other faces, endings or oxygen contents can give very different values."], "caution": "Some of these results are doubtful; see the notes after them.", "substrate": {"formula": "NiSi3P4", "space_group": "I-42m", "lattice_lengths_A": [5.155, 5.155, 10.338], "face": "(102)", "cells_in_the_ending": 1, "outer_planes_before_relaxing": "NiSi₃P₄, NiSi₃P₄ at 1.9 Å", "on_the_relaxed_bare_face": "each element's outermost atom lies at a depth of 0.0 Å for P, 1.3 Å for Si and 1.3 Å for Ni", "hse06_gap_eV": 0.91, "r2scan_rvv10_gap_without_spin_orbit_coupling_eV": 0.42, "spin_orbit_coupling_included": false, "bare_ionisation_energy_eV": 5.51, "bare_electron_affinity_eV": 4.6}, "film": {"formula": "HfSe3", "space_group": "P2_1/m", "lattice_lengths_A": [5.377, 3.723, 9.495], "face": "(001)", "cells_in_the_ending": 1, "outer_planes_before_relaxing": "Se₂, Hf at 1.6 Å, Se at 2.6 Å", "on_the_relaxed_bare_face": "each element's outermost atom lies at a depth of 0.0 Å for Se and 1.7 Å for Hf", "note": "The lattice lengths are the unstrained crystal's, and the bare levels the strained film's.", "hse06_gap_eV": 0.83, "r2scan_rvv10_gap_without_spin_orbit_coupling_eV": 0.45, "spin_orbit_coupling_included": true, "bare_ionisation_energy_eV": 5.56, "bare_electron_affinity_eV": 4.73}, "fit": "4 cells of HfSe₃(001) on 1 of NiSi₃P₄(102), with [100] along [010], in 75.3 Å² and 200 atoms; the film is strained by −2.0% and −4.1% in the plane and +2.3% along its normal", "values": {"valence_offset_eV": -0.34, "conduction_offset_eV": -0.43, "work_of_separation_J_per_m2": 0.16, "shortest_distance_across_A": 2.55, "interface_dipole_eV": -0.3, "alignment": "staggered (type II), with the lower conduction edge in HfSe₃ and the higher valence edge in NiSi₃P₄"}, "standard_errors": {"valence_offset_eV": 0.2, "conduction_offset_eV": 0.2, "interface_dipole_eV": 0.2}, "definitions": {"valence_offset_eV": "The film's valence edge less the substrate's.", "conduction_offset_eV": "The film's conduction edge less the substrate's.", "work_of_separation_J_per_m2": "The energy to part the interface into two relaxed slabs, with the film still strained.", "shortest_distance_across_A": "The shortest distance between an atom of the substrate and one of the film.", "interface_dipole_eV": "How far joining raises the film's levels against the substrate's, from where a common vacuum level puts them.", "standard_errors": "Rough allowances for tied endings, a field in a slab, charge in r²SCAN's bands or a semimetal's gap on the k-mesh. They aren't statistical, and leave out the method's own error."}, "search": ["the learned potential PET-MAD, with D3's dispersion, relaxed 32 placings, and has a work of separation of 0.34 J/m² for this one", "NiSi₃P₄ ends, before relaxing and in one cell of its face, in NiSi₃P₄, NiSi₃P₄ at 1.9 Å", "HfSe₃ ends, before relaxing and in one cell of its face, in Se₂, Hf at 1.6 Å, Se at 2.6 Å"], "other_endings": [], "bonding": "shortest distance across 2.55 Å (Se–Ni, the film's atom first); contacts within 1.17 times their covalent radii and 0.7 Å of both atoms' shortest: Se–Ni 1.3 per nm² at 2.55 Å, Se–Si 1.3 per nm² at 2.68 Å", "structure": {"cell_A": [[5.155, 0.0, 0.0], [0.0, 14.6, 0.0], [0.0, 0.0, 64.0]], "symbols": "P P Ni Si Si Si P P P P Ni Si Si Si P P P P Ni Si Si Si P P P P Ni Si Si Si P P P P Ni Si Si Si P P P P Ni Si Si Si P P P P Ni Si Si Si P P P P Ni Si Si Si P P P P Ni Si Si Si P P P P Ni Si Si Si P P P P Ni Si Si Si P P P P Ni Si Si Si P P P P Ni Si Si Si P P Se Se Hf Se Se Hf Se Se Se Se Hf Se Se Hf Se Se Se Se Hf Se Se Hf Se Se Se Se Hf Se Se Hf Se Se Se Se Hf Se Se Hf Se Se Se Se Hf Se Se Hf Se Se Se Se Hf Se Se Hf Se Se Se Se Hf Se Se Hf Se Se Se Se Hf Se Se Hf Se Se Se Se Hf Se Se Hf Se Se Se Se Hf Se Se Hf Se Se Se Se Hf Se Se Hf Se Se", "substrate_atoms": 104, "positions_from_the_learned_potential_A": [[1.27, 12.86, 7.43], [1.35, 5.44, 7.26], [0.56, 7.34, 7.98], [0.57, 0.31, 8.07], [0.4, 11.06, 8.54], [0.59, 3.49, 7.99], [1.14, 9.34, 7.35], [1.19, 1.85, 6.68], [3.93, 7.31, 9.14], [3.77, 0.26, 9.2], [2.15, 1.86, 8.98], [2.4, 9.0, 9.12], [2.52, 5.51, 9.1], [2.58, 12.91, 9.23], [3.75, 3.54, 9.17], [3.58, 10.94, 9.44], [1.27, 1.91, 11.0], [1.24, 9.18, 11.06], [0.06, 11.02, 10.91], [5.08, 3.7, 11.0], [5.07, 0.11, 11.04], [0.01, 7.29, 11.03], [1.22, 12.85, 11.07], [1.34, 5.46, 11.11], [3.91, 11.01, 12.79], [3.82, 3.77, 12.85], [2.58, 5.52, 12.87], [2.58, 12.82, 12.87], [2.58, 9.17, 12.87], [2.58, 1.87, 12.87], [3.82, 7.27, 12.88], [3.91, 0.03, 12.94], [1.33, 5.53, 14.61], [1.25, 12.89, 14.68], [0.0, 0.04, 14.69], [5.15, 7.34, 14.69], [5.15, 3.69, 14.69], [5.15, 10.99, 14.69], [1.25, 1.79, 14.71], [1.33, 9.15, 14.77], [3.91, 0.05, 16.44], [3.82, 7.41, 16.5], [2.58, 9.16, 16.52], [2.58, 1.86, 16.52], [2.58, 12.81, 16.52], [2.58, 5.51, 16.52], [3.82, 10.91, 16.53], [3.91, 3.67, 16.59], [1.33, 9.17, 18.26], [1.25, 1.93, 18.33], [0.0, 3.68, 18.34], [0.0, 10.98, 18.34], [0.0, 7.33, 18.34], [0.0, 0.03, 18.34], [1.25, 5.43, 18.36], [1.33, 12.79, 18.42], [3.91, 3.69, 20.09], [3.82, 11.05, 20.15], [2.58, 12.8, 20.17], [2.58, 5.5, 20.17], [2.58, 1.85, 20.17], [2.58, 9.15, 20.17], [3.82, 14.55, 20.18], [3.91, 7.31, 20.24], [1.33, 12.81, 21.91], [1.25, 5.57, 21.98], [0.0, 7.32, 21.99], [5.15, 0.02, 21.99], [5.15, 10.97, 21.99], [0.0, 3.67, 21.99], [1.25, 9.07, 22.0], [1.33, 1.83, 22.07], [3.91, 7.33, 23.74], [3.82, 0.09, 23.8], [2.58, 1.84, 23.82], [2.58, 9.14, 23.82], [2.58, 5.49, 23.82], [2.58, 12.79, 23.82], [3.82, 3.59, 23.83], [3.91, 10.95, 23.89], [1.33, 1.85, 25.53], [1.24, 9.22, 25.61], [5.14, 10.96, 25.63], [5.12, 3.64, 25.69], [0.01, 0.01, 25.66], [5.15, 7.31, 25.66], [1.25, 12.71, 25.63], [1.31, 5.46, 25.69], [3.91, 10.97, 27.41], [3.79, 3.73, 27.52], [2.59, 5.5, 27.36], [2.53, 12.78, 27.48], [2.61, 9.13, 27.41], [2.54, 1.83, 27.47], [3.83, 7.23, 27.51], [3.91, 14.59, 27.56], [1.43, 5.49, 29.2], [1.28, 12.86, 29.28], [0.05, 0.04, 29.23], [0.15, 7.26, 29.26], [0.19, 3.67, 29.22], [0.15, 10.97, 29.22], [1.35, 1.79, 29.31], [1.44, 9.11, 29.29], [2.59, 5.47, 57.32], [4.98, 5.49, 57.31], [3.79, 3.66, 55.7], [1.21, 3.66, 54.65], [3.79, 5.48, 53.69], [1.21, 5.48, 52.66], [0.03, 3.77, 51.01], [2.38, 3.55, 51.0], [3.79, 5.56, 47.69], [1.0, 5.39, 47.69], [4.98, 3.66, 46.05], [2.4, 3.66, 45.02], [4.97, 5.48, 44.05], [2.39, 5.48, 43.02], [1.21, 3.77, 41.37], [3.56, 3.55, 41.36], [4.97, 5.56, 38.05], [2.18, 5.39, 38.06], [1.0, 3.66, 36.42], [3.58, 3.66, 35.37], [1.01, 5.48, 34.4], [3.6, 5.47, 33.36], [2.36, 3.65, 31.84], [4.91, 3.63, 31.68], [2.59, 1.82, 57.32], [4.98, 1.84, 57.31], [3.79, 0.01, 55.7], [1.21, 0.01, 54.65], [3.79, 1.83, 53.69], [1.21, 1.83, 52.66], [0.03, 0.12, 51.01], [2.38, 14.5, 51.0], [3.79, 1.91, 47.69], [1.0, 1.74, 47.69], [4.98, 0.01, 46.05], [2.4, 0.01, 45.02], [4.97, 1.83, 44.05], [2.39, 1.83, 43.02], [1.21, 0.12, 41.37], [3.56, 14.5, 41.36], [4.97, 1.91, 38.05], [2.18, 1.74, 38.06], [1.0, 0.01, 36.42], [3.58, 0.01, 35.39], [1.01, 1.84, 34.43], [3.59, 1.82, 33.38], [2.31, 0.01, 31.92], [4.84, 0.01, 31.74], [2.59, 12.77, 57.32], [4.98, 12.79, 57.31], [3.79, 10.96, 55.7], [1.21, 10.96, 54.65], [3.79, 12.78, 53.69], [1.21, 12.78, 52.66], [0.03, 11.07, 51.01], [2.38, 10.85, 51.0], [3.79, 12.86, 47.69], [1.0, 12.69, 47.69], [4.98, 10.96, 46.05], [2.4, 10.96, 45.02], [4.97, 12.78, 44.05], [2.39, 12.78, 43.02], [1.21, 11.07, 41.37], [3.56, 10.85, 41.36], [4.97, 12.86, 38.05], [2.18, 12.69, 38.06], [1.0, 10.96, 36.42], [3.59, 10.95, 35.37], [1.01, 12.77, 34.42], [3.6, 12.81, 33.38], [2.39, 10.98, 31.83], [4.95, 10.96, 31.67], [2.59, 9.12, 57.32], [4.98, 9.14, 57.31], [3.79, 7.31, 55.7], [1.21, 7.31, 54.65], [3.79, 9.13, 53.69], [1.21, 9.13, 52.66], [0.03, 7.42, 51.01], [2.38, 7.2, 51.0], [3.79, 9.21, 47.69], [1.0, 9.04, 47.69], [4.98, 7.31, 46.05], [2.4, 7.31, 45.02], [4.97, 9.13, 44.05], [2.39, 9.13, 43.02], [1.21, 7.42, 41.37], [3.56, 7.2, 41.36], [4.97, 9.21, 38.05], [2.18, 9.04, 38.06], [1.0, 7.31, 36.42], [3.58, 7.31, 35.36], [1.01, 9.13, 34.4], [3.6, 9.14, 33.36], [2.37, 7.3, 31.84], [4.93, 7.32, 31.71]], "relaxed_positions_A": [[1.27, 12.86, 7.43], [1.35, 5.44, 7.26], [0.56, 7.34, 7.98], [0.57, 0.31, 8.07], [0.4, 11.06, 8.54], [0.59, 3.49, 7.99], [1.14, 9.34, 7.35], [1.19, 1.85, 6.68], [3.93, 7.31, 9.14], [3.77, 0.26, 9.2], [2.15, 1.86, 8.98], [2.4, 9.0, 9.12], [2.52, 5.51, 9.1], [2.58, 12.91, 9.23], [3.75, 3.54, 9.17], [3.58, 10.94, 9.44], [1.27, 1.91, 11.0], [1.24, 9.18, 11.06], [0.06, 11.02, 10.91], [5.08, 3.7, 11.0], [5.07, 0.11, 11.04], [0.01, 7.29, 11.03], [1.22, 12.85, 11.07], [1.34, 5.46, 11.11], [3.91, 11.01, 12.79], [3.82, 3.77, 12.85], [2.58, 5.52, 12.87], [2.58, 12.82, 12.87], [2.58, 9.17, 12.87], [2.58, 1.87, 12.87], [3.82, 7.27, 12.88], [3.91, 0.03, 12.94], [1.33, 5.53, 14.61], [1.25, 12.89, 14.68], [0.0, 0.04, 14.69], [5.15, 7.34, 14.69], [5.15, 3.69, 14.69], [5.15, 10.99, 14.69], [1.25, 1.79, 14.71], [1.33, 9.15, 14.77], [3.91, 0.05, 16.44], [3.82, 7.41, 16.5], [2.58, 9.16, 16.52], [2.58, 1.86, 16.52], [2.58, 12.81, 16.52], [2.58, 5.51, 16.52], [3.82, 10.91, 16.53], [3.91, 3.67, 16.59], [1.33, 9.17, 18.26], [1.25, 1.93, 18.33], [0.0, 3.68, 18.34], [0.0, 10.98, 18.34], [0.0, 7.33, 18.34], [0.0, 0.03, 18.34], [1.25, 5.43, 18.36], [1.33, 12.79, 18.42], [3.91, 3.69, 20.09], [3.82, 11.05, 20.15], [2.58, 12.8, 20.17], [2.58, 5.5, 20.17], [2.58, 1.85, 20.17], [2.58, 9.15, 20.17], [3.82, 14.55, 20.18], [3.91, 7.31, 20.24], [1.33, 12.81, 21.91], [1.25, 5.57, 21.98], [0.0, 7.32, 21.99], [5.15, 0.02, 21.99], [5.15, 10.97, 21.99], [0.0, 3.67, 21.99], [1.25, 9.07, 22.0], [1.33, 1.83, 22.07], [3.91, 7.33, 23.74], [3.82, 0.09, 23.8], [2.58, 1.84, 23.82], [2.58, 9.14, 23.82], [2.58, 5.49, 23.82], [2.58, 12.79, 23.82], [3.82, 3.59, 23.83], [3.91, 10.95, 23.89], [1.38, 1.85, 25.59], [1.22, 9.19, 25.64], [5.15, 10.96, 25.67], [5.15, 3.64, 25.62], [0.03, 0.01, 25.67], [5.12, 7.28, 25.67], [1.27, 12.71, 25.66], [1.31, 5.46, 25.69], [3.86, 10.95, 27.4], [3.88, 3.77, 27.47], [2.38, 5.36, 27.57], [2.53, 12.81, 27.54], [2.56, 9.09, 27.47], [2.63, 1.81, 27.55], [3.76, 7.13, 27.55], [3.98, 14.58, 27.62], [1.51, 5.65, 29.62], [1.27, 12.89, 29.35], [0.16, 0.16, 29.29], [0.1, 7.29, 29.31], [0.74, 3.9, 28.58], [0.13, 11.02, 29.17], [1.42, 1.95, 29.37], [1.37, 9.14, 29.36], [2.56, 5.58, 57.56], [4.95, 5.59, 57.56], [3.75, 3.76, 55.95], [1.18, 3.76, 54.89], [3.75, 5.59, 53.94], [1.17, 5.59, 52.9], [-0.0, 3.88, 51.25], [2.35, 3.65, 51.24], [3.75, 5.67, 47.93], [0.96, 5.5, 47.94], [4.94, 3.76, 46.3], [2.36, 3.76, 45.26], [4.93, 5.59, 44.3], [2.35, 5.59, 43.27], [1.18, 3.88, 41.62], [3.53, 3.65, 41.61], [4.93, 5.67, 38.3], [2.14, 5.5, 38.31], [0.96, 3.76, 36.66], [3.54, 3.76, 35.64], [0.96, 5.59, 34.68], [3.54, 5.59, 33.63], [2.23, 3.75, 32.21], [4.6, 3.77, 31.88], [2.56, 1.93, 57.56], [4.95, 1.94, 57.56], [3.75, 0.11, 55.95], [1.18, 0.11, 54.89], [3.75, 1.94, 53.94], [1.17, 1.94, 52.9], [-0.0, 0.23, 51.25], [2.35, 14.6, 51.24], [3.75, 2.02, 47.93], [0.96, 1.85, 47.94], [4.94, 0.11, 46.3], [2.36, 0.11, 45.26], [4.93, 1.94, 44.3], [2.35, 1.94, 43.27], [1.18, 0.23, 41.62], [3.53, 14.6, 41.61], [4.93, 2.02, 38.3], [2.14, 1.85, 38.31], [0.96, 0.11, 36.66], [3.55, 0.09, 35.62], [0.96, 1.93, 34.68], [3.54, 1.94, 33.65], [2.25, 0.12, 32.18], [4.62, 0.14, 31.75], [2.56, 12.88, 57.56], [4.95, 12.89, 57.56], [3.75, 11.06, 55.95], [1.18, 11.06, 54.89], [3.75, 12.89, 53.94], [1.17, 12.89, 52.9], [-0.0, 11.18, 51.25], [2.35, 10.95, 51.24], [3.75, 12.97, 47.93], [0.96, 12.8, 47.94], [4.94, 11.06, 46.3], [2.36, 11.06, 45.26], [4.93, 12.89, 44.3], [2.35, 12.89, 43.27], [1.18, 11.18, 41.62], [3.53, 10.95, 41.61], [4.93, 12.97, 38.3], [2.14, 12.8, 38.31], [0.96, 11.06, 36.66], [3.55, 11.07, 35.61], [0.97, 12.88, 34.65], [3.57, 12.89, 33.58], [2.32, 11.06, 32.08], [4.84, 11.04, 31.84], [2.56, 9.23, 57.56], [4.95, 9.24, 57.56], [3.75, 7.41, 55.95], [1.18, 7.41, 54.89], [3.75, 9.24, 53.94], [1.17, 9.24, 52.9], [-0.0, 7.53, 51.25], [2.35, 7.3, 51.24], [3.75, 9.32, 47.93], [0.96, 9.15, 47.94], [4.94, 7.41, 46.3], [2.36, 7.41, 45.26], [4.93, 9.24, 44.3], [2.35, 9.24, 43.27], [1.18, 7.53, 41.62], [3.53, 7.3, 41.61], [4.93, 9.32, 38.3], [2.14, 9.15, 38.31], [0.96, 7.41, 36.66], [3.54, 7.43, 35.63], [0.97, 9.24, 34.66], [3.55, 9.24, 33.6], [2.29, 7.41, 32.15], [4.81, 7.42, 31.94]], "largest_force_eV_per_A": 0.018}, "notes_on_the_results": {"warnings": ["The slab of NiSi₃P₄ carries a field, by which its levels are put 0.16 eV higher at the interface than in its middle. The values are less sure for that.", "Alone, the slab of NiSi₃P₄ has states deep in its gap, as a face that isn't fully reconstructed does. Its bare levels, the dipole and the work may therefore be far from a real surface's, and so may the line-up where the crystals hardly bond.", "In r²SCAN's narrower gaps the two crystals' bands overlap, so charge that passes between them may make the offsets too small."]}, "run_times": ["structure search with the learned potential PET-MAD and D3 (200 atoms): 363 s on 16 vCPUs (AMD EPYC).", "r²SCAN+rVV10 potentials and edges of a bulk crystal in our DFT code, 2 runs (8 atoms): 6 to 7 s each on 16 vCPUs (AMD EPYC, Intel Xeon).", "HSE06 band edges of a bulk crystal in our DFT code, 2 runs (8 atoms): 8 to 15 s each on 16 vCPUs (AMD EPYC).", "r²SCAN+rVV10 relaxation of a slab in our DFT code, 4 runs (96 to 200 atoms): 127 to 3,799 s each on 16 vCPUs (AMD EPYC, Intel Xeon).", "r²SCAN+rVV10 single point of a slab in our DFT code, 3 runs (96 to 200 atoms): 60 to 485 s each on 16 vCPUs (AMD EPYC, Intel Xeon)."]}